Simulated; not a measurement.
{"material": "P6₃/mmc K₃Bi(10-10) on F-43m CdSe(110)", "family": "junctions of semiconductors and insulators", "design": {"substrate": "CdSe F-43m", "film": "K3Bi", "fit": 1}, "method": "One abrupt interface between two stoichiometric slabs in vacuum, at 0 K, with the film strained to the substrate. Indices are on the axes of each space group's standard setting. Each crystal was relaxed beforehand in r²SCAN+rVV10 in VASP. The learned potential PET-MAD ranked its faces and endings, and with D3 chose the arrangement, and but for magnetic metals and some other magnets set the film's thinning and inner displacements and each slab's far face, which DFT holds as they are. r²SCAN+rVV10 in our DFT code (PAW, 480 eV, dipole correction) relaxed up to 6 Å on each side of the interface, and the same atoms of each slab alone, for up to three pairs of endings. The values are those of the pair with the highest work of separation less the cost of its two cuts, which is the potential's. Band edges are those of the unstrained bulk crystals in HSE06, plus any spin–orbit shift, lined up by the atoms' potentials in each slab's middle, and followed to the interface along any field there. The spin–orbit shifts of K₃Bi are HSE06's own, on that build. They're how far the whole zone's edges move, against the mean potential, when the coupling is turned on. The spin–orbit shifts of CdSe are from r²SCAN in VASP.", "check_against_measurements": {"summary": "The valence offsets were compared with published measurements on 103 pairs, whatever face was measured, and the conduction offsets on 40, many of them derived from measured gaps. They were 0.91 and 0.93 eV off (root mean square). Half of the valence offsets were within 0.38 eV, but 19 missed by over 1 eV, and the worst by 3.9 eV. Sorted afterwards, those with a face that is said to be made neutral by a partly filled plane, or with a warning of a field, did no better than predicting no change, and those with a gap of over 6 eV were about 1.2 eV off. The work and the dipole are unchecked. About a fifth of the library was added after this comparison: most of its magnets, ordered alloys and semimetals, every crystal of over 24 atoms, and those with Pr, Nd or a noble gas.", "properties": {"valence offset": {"bar": "missed, with a mean error in a change of 0.92 eV, against a bar of 0.35 and 1.76 for predicting no change", "least_change_taken_as_resolved": "0.95 eV"}, "conduction offset": {"bar": "missed, with a mean error in a change of 0.70 eV, against a bar of 0.35 and 1.42 for predicting no change", "least_change_taken_as_resolved": "0.95 eV"}}}, "known_limit": "Our DFT code often warns that a k-mesh, which is shifted off Γ, lacks the crystal's symmetry. For 107 bulk crystals with that warning, the HSE06 gaps were within 0.1 eV of VASP's. Its effect on the slabs is untested.", "warnings": ["Nothing tests how far the two crystals would react in time, or whether this interface could be grown. Other faces, endings or oxygen contents can give very different values."], "caution": "Some of these results are doubtful; see the notes after them.", "substrate": {"formula": "CdSe", "space_group": "F-43m", "lattice_lengths_A": [6.111, 6.111, 6.111], "face": "(110)", "cells_in_the_ending": 1, "outer_planes_before_relaxing": "CdSe, CdSe at 2.2 Å", "on_the_relaxed_bare_face": "each element's outermost atom lies at a depth of 0.0 Å for Se and 0.7 Å for Cd", "hse06_gap_eV": 1.39, "r2scan_rvv10_gap_without_spin_orbit_coupling_eV": 1.01, "spin_orbit_coupling_included": true, "bare_ionisation_energy_eV": 6.18, "bare_electron_affinity_eV": 4.79}, "film": {"formula": "K3Bi", "space_group": "P6_3/mmc", "lattice_lengths_A": [6.129, 6.129, 10.856], "face": "(10-10)", "cells_in_the_ending": 1, "outer_planes_before_relaxing": "K, K₂Bi at 1.8 Å (the cut goes through a plane of K₂, and leaves it partly filled, with K)", "on_the_relaxed_bare_face": "each element's outermost atom lies at a depth of 0.0 Å for K and 1.9 Å for Bi", "note": "The lattice lengths are the unstrained crystal's, and the bare levels the strained film's.", "hse06_gap_eV": 0.06, "r2scan_rvv10_gap_without_spin_orbit_coupling_eV": 0.44, "spin_orbit_coupling_included": true, "bare_ionisation_energy_eV": 2.18, "bare_electron_affinity_eV": 2.12}, "fit": "2 cells of K₃Bi(10-10) on 5 of CdSe(110), with [1-210] along [001], in 132.0 Å² and 190 atoms; the film is strained by −0.3% and −0.5% in the plane and +0.3% along its normal", "values": {"valence_offset_eV": null, "conduction_offset_eV": null, "work_of_separation_J_per_m2": 0.52, "shortest_distance_across_A": 2.92, "interface_dipole_eV": null, "alignment": null}, "standard_errors": {"valence_offset_eV": null, "conduction_offset_eV": null, "interface_dipole_eV": null}, "definitions": {"valence_offset_eV": "The film's valence edge less the substrate's.", "conduction_offset_eV": "The film's conduction edge less the substrate's.", "work_of_separation_J_per_m2": "The energy to part the interface into two relaxed slabs, with the film still strained.", "shortest_distance_across_A": "The shortest distance between an atom of the substrate and one of the film.", "interface_dipole_eV": "How far joining raises the film's levels against the substrate's, from where a common vacuum level puts them.", "standard_errors": "Rough allowances for tied endings, a field in a slab, charge in r²SCAN's bands or a semimetal's gap on the k-mesh. They aren't statistical, and leave out the method's own error."}, "search": ["the learned potential PET-MAD, with D3's dispersion, relaxed 32 placings, and has a work of separation of 0.58 J/m² for this one", "CdSe ends, before relaxing and in one cell of its face, in CdSe, CdSe at 2.2 Å", "K₃Bi ends, before relaxing and in one cell of its face, in K, K₂Bi at 1.8 Å (the cut goes through a plane of K₂, and leaves it partly filled, with K)"], "other_endings": [], "bonding": "shortest distance across 2.92 Å (Bi–Cd, the film's atom first); contacts within 1.17 times their covalent radii and 0.7 Å of both atoms' shortest: Bi–Cd 1.5 per nm² at 2.92 Å, K–Se 9.1 per nm² at 3.14–3.78 Å, K–Cd 4.5 per nm² at 3.27–3.61 Å", "structure": {"cell_A": [[0.0, 6.111, 0.0], [-21.605, 0.0, 0.0], [0.0, 0.0, 64.0]], "symbols": "Cd Se Cd Se Cd Se Cd Se Cd Se Cd Se Cd Se Cd Se Cd Se Cd Se Cd Se Cd Se Cd Se Cd Se Cd Se Cd Se Cd Se Cd Se Cd Se Cd Se Cd Se Cd Se Cd Se Cd Se Cd Se Cd Se Cd Se Cd Se Cd Se Cd Se Cd Se Cd Se Cd Se Cd Se Cd Se Cd Se Cd Se Cd Se Cd Se Cd Se Cd Se Cd Se Cd Se Cd Se Cd Se Cd Se Cd Se Cd Se Cd Se Cd Se Cd Se Cd Se Cd Se Cd Se Cd Se K K K Bi K K Bi K K K K Bi K K Bi K K K K Bi K K Bi K K K K Bi K K Bi K K K K Bi K K Bi K K K K Bi K K Bi K K K K Bi K K Bi K K K K Bi K K Bi K K K K Bi K K Bi K K K K Bi K K Bi K", "substrate_atoms": 110, "positions_from_the_learned_potential_A": [[-17.28, 0.48, 7.88], [-15.12, 1.69, 7.14], [-15.12, 3.07, 9.37], [-17.28, 4.6, 9.54], [-17.28, 0.04, 11.69], [-15.12, 1.57, 11.61], [-15.12, 3.06, 13.8], [-17.28, 4.58, 13.8], [-17.28, 0.0, 15.96], [-15.12, 1.53, 15.96], [-15.12, 3.06, 18.12], [-17.28, 4.58, 18.12], [-17.28, 0.0, 20.28], [-15.12, 1.53, 20.28], [-15.12, 3.06, 22.44], [-17.28, 4.58, 22.44], [-17.28, 0.12, 24.43], [-15.06, 1.53, 24.61], [-14.99, 3.13, 26.68], [-17.26, 4.55, 26.51], [-17.33, 0.49, 27.97], [-15.43, 1.89, 28.95], [-12.96, 0.48, 7.88], [-10.8, 1.69, 7.14], [-10.8, 3.07, 9.37], [-12.96, 4.6, 9.54], [-12.96, 0.04, 11.69], [-10.8, 1.57, 11.61], [-10.8, 3.06, 13.8], [-12.96, 4.58, 13.8], [-12.96, 0.0, 15.96], [-10.8, 1.53, 15.96], [-10.8, 3.06, 18.12], [-12.96, 4.58, 18.12], [-12.96, 0.0, 20.28], [-10.8, 1.53, 20.28], [-10.8, 3.06, 22.44], [-12.96, 4.58, 22.44], [-12.91, 6.05, 24.65], [-10.82, 1.56, 24.66], [-10.93, 3.06, 26.85], [-12.97, 4.76, 27.04], [-13.37, 0.18, 29.35], [-10.84, 1.45, 28.96], [-8.64, 0.48, 7.88], [-6.48, 1.69, 7.14], [-6.48, 3.07, 9.37], [-8.64, 4.6, 9.54], [-8.64, 0.04, 11.69], [-6.48, 1.57, 11.61], [-6.48, 3.06, 13.8], [-8.64, 4.58, 13.8], [-8.64, 0.0, 15.96], [-6.48, 1.53, 15.96], [-6.48, 3.06, 18.12], [-8.64, 4.58, 18.12], [-8.64, 0.0, 20.28], [-6.48, 1.53, 20.28], [-6.48, 3.06, 22.44], [-8.64, 4.58, 22.44], [-8.64, 0.05, 24.53], [-6.46, 1.56, 24.66], [-6.36, 3.06, 26.85], [-8.65, 4.44, 26.61], [-8.65, 0.39, 28.12], [-6.46, 1.46, 28.96], [-4.32, 0.48, 7.88], [-2.15, 1.69, 7.14], [-2.16, 3.07, 9.37], [-4.32, 4.6, 9.54], [-4.32, 0.04, 11.69], [-2.16, 1.57, 11.61], [-2.16, 3.06, 13.8], [-4.32, 4.58, 13.8], [-4.32, 0.0, 15.96], [-2.16, 1.53, 15.96], [-2.16, 3.06, 18.12], [-4.32, 4.58, 18.12], [-4.32, 0.0, 20.28], [-2.16, 1.53, 20.28], [-2.16, 3.06, 22.44], [-4.32, 4.58, 22.44], [-4.37, 6.05, 24.65], [-2.22, 1.53, 24.61], [-2.31, 3.14, 26.67], [-4.32, 4.76, 27.04], [-3.94, 0.2, 29.35], [-1.87, 1.9, 28.94], [-21.6, 0.48, 7.88], [-19.44, 1.69, 7.14], [-19.44, 3.07, 9.37], [-21.6, 4.6, 9.54], [-21.6, 0.04, 11.69], [-19.44, 1.57, 11.61], [-19.44, 3.06, 13.8], [0.0, 4.58, 13.8], [0.0, 0.0, 15.96], [-19.44, 1.53, 15.96], [-19.44, 3.06, 18.12], [0.0, 4.58, 18.12], [0.0, 0.0, 20.28], [-19.44, 1.53, 20.28], [-19.44, 3.06, 22.44], [0.0, 4.58, 22.44], [-21.6, 0.13, 24.42], [-19.44, 1.6, 24.65], [-19.45, 3.16, 26.82], [-0.03, 4.55, 26.5], [-21.58, 0.49, 27.96], [-19.46, 1.59, 28.98], [-8.64, 0.25, 56.86], [-12.21, 3.29, 55.1], [-15.92, 3.3, 55.1], [-8.66, 3.3, 54.98], [-10.47, 0.24, 53.29], [-6.86, 0.24, 53.28], [-14.07, 0.24, 53.48], [-8.66, 3.29, 51.48], [-14.06, 3.29, 51.59], [-12.26, 0.24, 49.78], [-15.87, 0.24, 49.78], [-8.66, 0.24, 49.78], [-10.47, 3.29, 48.0], [-6.86, 3.29, 48.0], [-14.06, 3.29, 48.0], [-8.66, 0.24, 46.23], [-14.06, 0.24, 46.23], [-12.26, 3.29, 44.45], [-15.87, 3.29, 44.45], [-8.66, 3.29, 44.45], [-10.47, 0.24, 42.68], [-6.86, 0.24, 42.68], [-14.06, 0.24, 42.68], [-8.66, 3.29, 40.9], [-14.06, 3.29, 40.9], [-12.26, 0.24, 39.13], [-15.87, 0.24, 39.13], [-8.66, 0.24, 39.13], [-10.47, 3.29, 37.35], [-6.86, 3.29, 37.35], [-14.06, 3.29, 37.35], [-8.66, 0.27, 35.56], [-14.17, 0.24, 35.6], [-12.18, 3.26, 34.03], [-15.93, 3.4, 33.48], [-8.66, 3.34, 33.87], [-10.37, 0.31, 31.97], [-6.96, 0.32, 31.96], [-13.82, 0.03, 32.24], [-12.96, 3.23, 30.44], [-19.44, 0.25, 56.86], [-1.41, 3.29, 55.1], [-5.11, 3.3, 55.1], [-19.46, 3.3, 54.98], [-21.28, 0.24, 53.29], [-17.67, 0.24, 53.28], [-3.26, 0.24, 53.48], [-19.46, 3.29, 51.48], [-3.26, 3.29, 51.59], [-1.46, 0.24, 49.78], [-5.07, 0.24, 49.78], [-19.47, 0.24, 49.78], [-21.27, 3.29, 48.0], [-17.66, 3.29, 48.0], [-3.26, 3.29, 48.0], [-19.47, 0.24, 46.23], [-3.26, 0.24, 46.23], [-1.46, 3.29, 44.45], [-5.07, 3.29, 44.45], [-19.47, 3.29, 44.45], [-21.27, 0.24, 42.68], [-17.66, 0.24, 42.68], [-3.26, 0.24, 42.68], [-19.47, 3.29, 40.9], [-3.26, 3.29, 40.9], [-1.46, 0.24, 39.13], [-5.07, 0.24, 39.13], [-19.47, 0.24, 39.13], [-21.27, 3.29, 37.35], [-17.66, 3.29, 37.35], [-3.26, 3.29, 37.35], [-19.47, 0.21, 35.39], [-3.18, 0.24, 35.61], [-1.4, 3.4, 33.51], [-5.16, 3.24, 34.01], [-19.46, 3.27, 33.78], [-21.45, 0.72, 31.58], [-17.51, 0.71, 31.58], [-3.5, 0.04, 32.25], [-4.34, 3.24, 30.43]], "relaxed_positions_A": [[-17.28, 0.48, 7.88], [-15.12, 1.69, 7.14], [-15.12, 3.07, 9.37], [-17.28, 4.6, 9.54], [-17.28, 0.04, 11.69], [-15.12, 1.57, 11.61], [-15.12, 3.06, 13.8], [-17.28, 4.58, 13.8], [-17.28, 0.0, 15.96], [-15.12, 1.53, 15.96], [-15.12, 3.06, 18.12], [-17.28, 4.58, 18.12], [-17.28, 0.0, 20.28], [-15.12, 1.53, 20.28], [-15.12, 3.06, 22.44], [-17.28, 4.58, 22.44], [-17.28, 0.11, 24.46], [-15.06, 1.53, 24.6], [-14.98, 3.12, 26.71], [-17.25, 4.55, 26.52], [-17.32, 0.5, 27.98], [-15.41, 1.88, 28.96], [-12.96, 0.48, 7.88], [-10.8, 1.69, 7.14], [-10.8, 3.07, 9.37], [-12.96, 4.6, 9.54], [-12.96, 0.04, 11.69], [-10.8, 1.57, 11.61], [-10.8, 3.06, 13.8], [-12.96, 4.58, 13.8], [-12.96, 0.0, 15.96], [-10.8, 1.53, 15.96], [-10.8, 3.06, 18.12], [-12.96, 4.58, 18.12], [-12.96, 0.0, 20.28], [-10.8, 1.53, 20.28], [-10.8, 3.06, 22.44], [-12.96, 4.58, 22.44], [-12.91, 6.05, 24.67], [-10.82, 1.56, 24.64], [-10.93, 3.06, 26.87], [-12.97, 4.76, 27.02], [-13.35, 0.18, 29.36], [-10.85, 1.47, 28.97], [-8.64, 0.48, 7.88], [-6.48, 1.69, 7.14], [-6.48, 3.07, 9.37], [-8.64, 4.6, 9.54], [-8.64, 0.04, 11.69], [-6.48, 1.57, 11.61], [-6.48, 3.06, 13.8], [-8.64, 4.58, 13.8], [-8.64, 0.0, 15.96], [-6.48, 1.53, 15.96], [-6.48, 3.06, 18.12], [-8.64, 4.58, 18.12], [-8.64, 0.0, 20.28], [-6.48, 1.53, 20.28], [-6.48, 3.06, 22.44], [-8.64, 4.58, 22.44], [-8.64, 0.04, 24.55], [-6.47, 1.56, 24.64], [-6.37, 3.06, 26.86], [-8.65, 4.45, 26.62], [-8.65, 0.4, 28.16], [-6.45, 1.48, 28.97], [-4.32, 0.48, 7.88], [-2.15, 1.69, 7.14], [-2.16, 3.07, 9.37], [-4.32, 4.6, 9.54], [-4.32, 0.04, 11.69], [-2.16, 1.57, 11.61], [-2.16, 3.06, 13.8], [-4.32, 4.58, 13.8], [-4.32, 0.0, 15.96], [-2.16, 1.53, 15.96], [-2.16, 3.06, 18.12], [-4.32, 4.58, 18.12], [-4.32, 0.0, 20.28], [-2.16, 1.53, 20.28], [-2.16, 3.06, 22.44], [-4.32, 4.58, 22.44], [-4.37, 6.05, 24.67], [-2.23, 1.53, 24.6], [-2.32, 3.12, 26.7], [-4.33, 4.76, 27.02], [-3.96, 0.19, 29.36], [-1.89, 1.88, 28.96], [-21.6, 0.48, 7.88], [-19.44, 1.69, 7.14], [-19.44, 3.07, 9.37], [-21.6, 4.6, 9.54], [-21.6, 0.04, 11.69], [-19.44, 1.57, 11.61], [-19.44, 3.06, 13.8], [0.0, 4.58, 13.8], [0.0, 0.0, 15.96], [-19.44, 1.53, 15.96], [-19.44, 3.06, 18.12], [0.0, 4.58, 18.12], [0.0, 0.0, 20.28], [-19.44, 1.53, 20.28], [-19.44, 3.06, 22.44], [0.0, 4.58, 22.44], [-21.61, 0.12, 24.45], [-19.44, 1.6, 24.64], [-19.45, 3.16, 26.83], [-0.04, 4.55, 26.52], [-21.59, 0.5, 27.98], [-19.45, 1.6, 28.99], [-8.63, 0.26, 56.85], [-12.21, 3.3, 55.09], [-15.92, 3.31, 55.09], [-8.66, 3.31, 54.98], [-10.47, 0.25, 53.29], [-6.86, 0.25, 53.28], [-14.07, 0.25, 53.48], [-8.66, 3.3, 51.48], [-14.06, 3.3, 51.58], [-12.26, 0.25, 49.77], [-15.87, 0.25, 49.77], [-8.66, 0.25, 49.77], [-10.47, 3.3, 48.0], [-6.86, 3.3, 48.0], [-14.06, 3.3, 48.0], [-8.66, 0.25, 46.22], [-14.06, 0.25, 46.22], [-12.26, 3.3, 44.45], [-15.87, 3.3, 44.45], [-8.66, 3.3, 44.45], [-10.47, 0.25, 42.67], [-6.86, 0.25, 42.67], [-14.06, 0.25, 42.67], [-8.66, 3.3, 40.9], [-14.06, 3.3, 40.9], [-12.26, 0.25, 39.12], [-15.87, 0.25, 39.12], [-8.66, 0.25, 39.12], [-10.47, 3.3, 37.35], [-6.86, 3.3, 37.35], [-14.06, 3.3, 37.35], [-8.66, 0.26, 35.58], [-14.21, 0.24, 35.61], [-12.18, 3.26, 34.07], [-15.91, 3.38, 33.5], [-8.66, 3.32, 33.82], [-10.35, 0.31, 32.0], [-6.97, 0.31, 31.99], [-13.83, 0.06, 32.23], [-12.95, 3.24, 30.48], [-19.44, 0.26, 56.85], [-1.41, 3.3, 55.09], [-5.11, 3.31, 55.09], [-19.46, 3.31, 54.98], [-21.27, 0.25, 53.29], [-17.67, 0.25, 53.28], [-3.26, 0.25, 53.48], [-19.46, 3.3, 51.48], [-3.26, 3.3, 51.58], [-1.45, 0.25, 49.77], [-5.07, 0.25, 49.77], [-19.46, 0.25, 49.77], [-21.27, 3.3, 48.0], [-17.66, 3.3, 48.0], [-3.26, 3.3, 48.0], [-19.46, 0.25, 46.22], [-3.26, 0.25, 46.22], [-1.45, 3.3, 44.45], [-5.07, 3.3, 44.45], [-19.46, 3.3, 44.45], [-21.27, 0.25, 42.67], [-17.66, 0.25, 42.67], [-3.26, 0.25, 42.67], [-19.46, 3.3, 40.9], [-3.26, 3.3, 40.9], [-1.45, 0.25, 39.12], [-5.07, 0.25, 39.12], [-19.46, 0.25, 39.12], [-21.27, 3.3, 37.35], [-17.66, 3.3, 37.35], [-3.26, 3.3, 37.35], [-19.47, 0.23, 35.43], [-3.13, 0.24, 35.62], [-1.41, 3.39, 33.52], [-5.15, 3.26, 34.06], [-19.46, 3.29, 33.71], [-21.43, 0.64, 31.58], [-17.52, 0.63, 31.59], [-3.49, 0.06, 32.24], [-4.34, 3.25, 30.47]], "largest_force_eV_per_A": 0.038}, "notes_on_the_results": {"warnings": ["K₃Bi's bare levels, and so the dipole, are those of its partly filled plane, and may be far from a real surface's. So may the line-up, where the crystals hardly bond.", "Spin–orbit coupling may close or invert K₃Bi's gap, so its edges may be out by a few tenths of an eV.", "The comparison with measurements had no search of the whole zone, and took every spin–orbit shift from r²SCAN, so it doesn't test how the edges of K₃Bi are found here."], "why_null": "Values of valence_offset_eV, conduction_offset_eV, interface_dipole_eV and alignment that aren't known to be sound are left out."}, "run_times": ["structure search with the learned potential PET-MAD and D3 (190 atoms): 237 s on 16 vCPUs (AMD EPYC).", "r²SCAN+rVV10 potentials and edges of a bulk crystal in our DFT code, 2 runs (2 to 8 atoms): 6 to 8 s each on 16 vCPUs (AMD EPYC, Intel Xeon).", "HSE06 band edges of a bulk crystal in our DFT code, 2 runs (2 to 8 atoms): 11 to 17 s each on 16 vCPUs (AMD EPYC, Intel Xeon).", "r²SCAN+rVV10 relaxation of a slab in our DFT code (190 atoms): 752 s on 60 vCPUs (AMD EPYC).", "r²SCAN+rVV10 single point of a slab in our DFT code (190 atoms): 700 s on 60 vCPUs (AMD EPYC).", "r²SCAN+rVV10 relaxation of a slab in our DFT code, 2 runs (80 to 110 atoms): 99 to 311 s each on 16 vCPUs (AMD EPYC, Intel Xeon).", "r²SCAN+rVV10 single point of a slab in our DFT code, 2 runs (80 to 110 atoms): 119 to 170 s each on 16 vCPUs (AMD EPYC).", "HSE06 band edges of CdSe, at listed points and over the zone, in our DFT code (2 atoms): 10 s on 16 vCPUs (AMD EPYC).", "HSE06 band edges of K₃Bi, at listed points and over the zone, in our DFT code (8 atoms): 13 s on 16 vCPUs (Intel Xeon).", "HSE06 band edges of K₃Bi over the zone, without and with spin–orbit coupling, each started from r²SCAN, in our DFT code (8 atoms): 55 s on 16 vCPUs (Intel Xeon)."]}